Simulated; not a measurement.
{"material": "Fm-3m La(111) on Fm-3m Tl₂PtCl₆(111)", "family": "metals on semiconductors and insulators", "design": {"substrate": "Tl2PtCl6", "film": "La Fm-3m", "fit": 1}, "method": "Our DFT code. r²SCAN+rVV10 with PAW at 480 eV and a dipole correction, on two stoichiometric slabs that meet at one interface, in vacuum. A metal's slab is about 12 Å thick, and another's about 18 to 22 Å, or less in the densest crystals. The learned potential PET-MAD, with D3, thins the strained film, relaxes each slab's far face, and searches the placings of a few stored endings. It moves a magnetic metal, and some other magnets, only as a whole, and those thin as a usual metal does. For up to three pairs of endings, DFT then relaxes up to 6 Å on each side of the interface, with the rest of the film rigid, and the same atoms of each slab alone. The values are those of the pair with the highest work of separation less the cost of its two cuts, which is the potential's less what the bare slabs gain in DFT. Band edges are the unstrained bulk crystals' in HSE06, plus spin–orbit shifts from r²SCAN in VASP where an element is as heavy as Cu (in a magnet, only with Se, Br, Te or I). They are lined up by the atoms' potentials in each slab's middle, and followed to the interface along any field there. Where a metal's carriers enter r²SCAN's own bands, they are read just behind the relaxed atoms. The crystals were relaxed once beforehand in VASP's r²SCAN+rVV10, and PET-MAD ranked their faces.", "check_against_measurements": {"summary": "The barriers were compared with published measurements on 249 pairs, whatever face was measured and with a pair's two barriers related by its measured gap, and were 0.45 eV off for electrons and 0.53 for holes (root mean square), with the largest misses on wide gaps. Their differences between two substrates under one metal beat predicting none, though for electrons only narrowly without the gaps of over 5 eV, but those between two metals on one substrate didn't: they were 0.44 eV off against 0.38, though 70% of those measured at 0.2 eV or more had the right sign. The works were compared with those of 62 pairs, mostly from liquid drops on ceramics or glass and then raised by 28% (the median by which the solid metals' calculated surface energies exceed their liquids' measured surface tensions), and were 0.76 J/m² too high on average, most of all on nitrides, SiC and diamond, and their differences were worse than predicting none (1.04 against 0.54 J/m²). The dipole is unchecked. Where two metals' barriers were calculated to differ by 0.65 eV or more, the measured difference was typically a third of that, so a ranking of metals is the calculation's, and may not hold in real contacts. The 25 electron barriers that were calculated at 0.6 eV or less, with 1.5 eV or more for holes, were 0.5 eV too low on average. About a fifth of the library was added after this comparison: most of its magnets, ordered alloys and semimetals, every crystal of over 24 atoms, and those with Pr, Nd or a noble gas. Eleven electron barriers with those metals, seven of them Cr's, were then 0.77 eV off, or 0.43 without Cr on BN, which was 2.2 eV too low. Three more were stopped unfinished.", "properties": {"electron barrier": {"bar": "missed, with an error in a change of substrate of 0.63 eV, against a bar of 0.40 and 1.31 for predicting no change", "least_change_taken_as_resolved": "0.65 eV"}, "hole barrier": {"bar": "missed, with an error in a change of substrate of 0.80 eV, against a bar of 0.40 and 1.71 for predicting no change", "least_change_taken_as_resolved": "0.8 eV"}}, "failed": {"a barrier's change between two metals on one substrate": "an error of 0.44 eV, against a bar of 0.40 and 0.38 for predicting no change", "work of separation": "an error in a change of 1.04 J/m², against a bar of 0.45 and 0.54 for predicting no change"}}, "known_limit": "Against measurements of liquid metals on crystals with a gap, this method's works of separation did worse than predicting no change. They are those of ideal, clean faces, and can be many times the measured ones, above all on diamond, SiC and nitrides. Our DFT code often warns that a k-mesh, which is shifted off Γ, lacks the crystal's symmetry. For 107 bulk crystals with that warning, the HSE06 gaps were within 0.1 eV of VASP's. Its effect on the slabs is untested.", "no_result": "In the learned potential PET-MAD the two crystals' atoms mix at once, so the search found no abrupt interface.", "run_times": ["r²SCAN+rVV10 potentials and edges of a bulk crystal in our DFT code (9 atoms): 7 s on 16 vCPUs (AMD EPYC).", "HSE06 band edges of a bulk crystal in our DFT code (9 atoms): 12 s on 16 vCPUs (AMD EPYC)."]}